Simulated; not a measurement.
{"series": "Solutes and the host's own atoms diffusing along the (10-11)[1-210] symmetric tilt boundary of Ru (hcp)", "what_changes": "the moving element", "about": "These values are gathered from the members' own records, and the series may have further members that aren't given here. A pair of members is compared in the methods that have both. The methods disagree on it if two put it in opposite orders, each by more than any stated margin, and it's otherwise too close to tell if one is within that margin. Signs are counted likewise. A percentage is null where the mean size is within the margin. Agreement between methods doesn't show that they're right.", "quantities": [{"quantity": "activation energy in the easiest direction, in eV", "methods_and_checks": [{"for": ["H", "Li", "Be", "B", "C", "N", "O", "F", "Na", "Mg", "Al", "Si", "P", "S", "Cl", "Ar", "Ca", "Sc", "Ti", "V", "Ni", "Cu", "Zn", "Ga", "Ge", "As", "Se", "Br", "Y", "Zr", "Nb", "Mo", "Ru's own atoms", "Rh", "Pd", "Ag", "In", "Sn", "Sb", "Te", "Hf", "Ta", "W", "Re", "Os", "Ir", "Pt", "Pb"], "about": "r²SCAN forms and saddles in the DFT code, from a learned potential's search, with the other methods as single points on those structures, scaled to their own lattices. They're at 0 K, with one defect in a small periodic cell. Each activation energy counts from the lowest state in its own cell, so a boundary that binds the mover can have a higher one than the crystal and still carry more. H, B, C, N and O were made to travel only as interstitials. This sort missed its lab check, of activation energies in metals. Differences between guests in one metal were off by 0.41 eV, or 148% of their measured size. Differences between metals' self-diffusion were off by 0.50 eV, or 54% of their measured size. Most guests' measurements are of the triple product, which includes segregation, and were compared with the route's top over the guest in the perfect crystal. The median of three of our higher-energy boundaries stood for a polycrystal. Each was taken in its easiest direction, though a real polycrystal needs the harder ones too."}, {"for": ["Cr", "Mn", "Co"], "about": "r²SCAN forms and saddles in the DFT code, from a learned potential's search, with the other methods as single points on those structures, scaled to their own lattices. They're at 0 K, with one defect in a small periodic cell. Each activation energy counts from the lowest state in its own cell, so a boundary that binds the mover can have a higher one than the crystal and still carry more. H, B, C, N and O were made to travel only as interstitials. This sort missed its lab check, of activation energies in metals. Differences between guests in one metal were off by 0.41 eV, or 148% of their measured size. Differences between metals' self-diffusion were off by 0.50 eV, or 54% of their measured size. Most guests' measurements are of the triple product, which includes segregation, and were compared with the route's top over the guest in the perfect crystal. The median of three of our higher-energy boundaries stood for a polycrystal. Each was taken in its easiest direction, though a real polycrystal needs the harder ones too."}], "members": [{"member": "H", "r²SCAN": 0.38, "PBEsol": 0.43, "RPBE": 0.35}, {"member": "Li", "r²SCAN": 3.8, "PBEsol": 4.04, "RPBE": 3.54}, {"member": "Be", "r²SCAN": 3.35, "PBEsol": 3.48, "RPBE": 3.14}, {"member": "B", "r²SCAN": 1.13, "PBEsol": 1.19, "RPBE": 1.07}, {"member": "C", "r²SCAN": 1.01, "PBEsol": 1.11, "RPBE": 0.97}, {"member": "N", "r²SCAN": 0.89, "PBEsol": 0.96}, {"member": "O", "r²SCAN": 0.95, "PBEsol": 0.91, "RPBE": 0.83}, {"member": "F", "r²SCAN": 1.23, "PBEsol": 1.23, "RPBE": 1.27}, {"member": "Na", "r²SCAN": 3.44, "PBEsol": 3.65, "RPBE": 3.21}, {"member": "Mg", "r²SCAN": 3.57, "PBEsol": 3.77, "RPBE": 3.33}, {"member": "Al", "r²SCAN": 3.86, "PBEsol": 4.07, "RPBE": 3.59}, {"member": "Si", "r²SCAN": 3.85, "PBEsol": 4.07, "RPBE": 3.59}, {"member": "P", "r²SCAN": 3.32, "PBEsol": 3.61, "RPBE": 3.03}, {"member": "S", "r²SCAN": 2.19, "PBEsol": 2.41, "RPBE": 2.0}, {"member": "Cl", "r²SCAN": 2.53, "PBEsol": 2.61, "RPBE": 2.41}, {"member": "Ar", "r²SCAN": 3.08, "PBEsol": 3.33, "RPBE": 2.88}, {"member": "Ca", "r²SCAN": 3.4, "PBEsol": 3.63, "RPBE": 3.18}, {"member": "Sc", "r²SCAN": 3.62, "PBEsol": 3.84, "RPBE": 3.39}, {"member": "Ti", "r²SCAN": 3.74, "PBEsol": 3.96, "RPBE": 3.5}, {"member": "V", "r²SCAN": 3.89, "PBEsol": 4.08, "RPBE": 3.6}, {"member": "Cr", "r²SCAN": 3.95, "PBEsol": 4.35, "RPBE": 3.81}, {"member": "Mn", "r²SCAN": 3.87, "PBEsol": 4.36, "RPBE": 3.71}, {"member": "Co", "r²SCAN": 3.92, "PBEsol": 4.27, "RPBE": 3.73}, {"member": "Ni", "r²SCAN": 4.0, "PBEsol": 4.27, "RPBE": 3.71}, {"member": "Cu", "r²SCAN": 3.85, "PBEsol": 4.09, "RPBE": 3.58}, {"member": "Zn", "r²SCAN": 3.8, "PBEsol": 4.04, "RPBE": 3.53}, {"member": "Ga", "r²SCAN": 3.79, "PBEsol": 4.02, "RPBE": 3.52}, {"member": "Ge", "r²SCAN": 3.75, "PBEsol": 4.01, "RPBE": 3.51}, {"member": "As", "r²SCAN": 3.73, "PBEsol": 3.99, "RPBE": 3.49}, {"member": "Se", "r²SCAN": 3.58, "PBEsol": 3.95, "RPBE": 3.36}, {"member": "Br", "r²SCAN": 3.24, "PBEsol": 3.55, "RPBE": 3.02}, {"member": "Y", "r²SCAN": 3.48, "PBEsol": 3.71, "RPBE": 3.26}, {"member": "Zr", "r²SCAN": 3.71, "PBEsol": 3.94, "RPBE": 3.47}, {"member": "Nb", "r²SCAN": 3.85, "PBEsol": 4.08, "RPBE": 3.6}, {"member": "Mo", "r²SCAN": 3.89, "PBEsol": 4.12, "RPBE": 3.64}, {"member": "Ru's own atoms", "r²SCAN": 3.47, "PBEsol": 3.69, "RPBE": 3.25}, {"member": "Rh", "r²SCAN": 3.8, "PBEsol": 4.02, "RPBE": 3.53}, {"member": "Pd", "r²SCAN": 3.72, "PBEsol": 3.94, "RPBE": 3.46}, {"member": "Ag", "r²SCAN": 3.64, "PBEsol": 3.86, "RPBE": 3.38}, {"member": "In", "r²SCAN": 3.54, "PBEsol": 3.75, "RPBE": 3.3}, {"member": "Sn", "r²SCAN": 3.46, "PBEsol": 3.68, "RPBE": 3.23}, {"member": "Sb", "r²SCAN": 3.5, "PBEsol": 3.72, "RPBE": 3.25}, {"member": "Te", "r²SCAN": 3.42, "PBEsol": 3.66, "RPBE": 3.19}, {"member": "Hf", "r²SCAN": 3.75, "PBEsol": 3.97, "RPBE": 3.5}, {"member": "Ta", "r²SCAN": 3.88, "PBEsol": 4.1, "RPBE": 3.63}, {"member": "W", "r²SCAN": 4.0, "PBEsol": 4.24, "RPBE": 3.76}, {"member": "Re", "r²SCAN": 3.96, "PBEsol": 4.24, "RPBE": 3.69}, {"member": "Os", "r²SCAN": 3.89, "PBEsol": 4.12, "RPBE": 3.62}, {"member": "Ir", "r²SCAN": 3.85, "PBEsol": 4.08, "RPBE": 3.59}, {"member": "Pt", "r²SCAN": 3.76, "PBEsol": 3.99, "RPBE": 3.5}, {"member": "Pb", "r²SCAN": 3.38, "PBEsol": 3.62, "RPBE": 3.16}]}, {"quantity": "segregation energy of the lowest state, in eV (negative where it's bound)", "methods_and_checks": [{"for": ["H", "Li", "Be", "B", "C", "N", "O", "F", "Na", "Mg", "Al", "Si", "P", "S", "Cl", "Ar", "Ca", "Sc", "Ti", "V", "Ni", "Cu", "Zn", "Ga", "Ge", "As", "Se", "Br", "Y", "Zr", "Nb", "Mo", "Rh", "Pd", "Ag", "In", "Sn", "Sb", "Te", "Hf", "Ta", "W", "Re", "Os", "Ir", "Pt", "Pb"], "about": "r²SCAN forms and saddles in the DFT code, from a learned potential's search, with the other methods as single points on those structures, scaled to their own lattices. They're at 0 K, with one defect in a small periodic cell. Each activation energy counts from the lowest state in its own cell, so a boundary that binds the mover can have a higher one than the crystal and still carry more. H, B, C, N and O were made to travel only as interstitials. This sort missed its lab check, of activation energies in metals. Differences between guests in one metal were off by 0.41 eV, or 148% of their measured size. Differences between metals' self-diffusion were off by 0.50 eV, or 54% of their measured size. Most guests' measurements are of the triple product, which includes segregation, and were compared with the route's top over the guest in the perfect crystal. The median of three of our higher-energy boundaries stood for a polycrystal. Each was taken in its easiest direction, though a real polycrystal needs the harder ones too."}, {"for": ["Cr", "Mn", "Co"], "about": "r²SCAN forms and saddles in the DFT code, from a learned potential's search, with the other methods as single points on those structures, scaled to their own lattices. They're at 0 K, with one defect in a small periodic cell. Each activation energy counts from the lowest state in its own cell, so a boundary that binds the mover can have a higher one than the crystal and still carry more. H, B, C, N and O were made to travel only as interstitials. This sort missed its lab check, of activation energies in metals. Differences between guests in one metal were off by 0.41 eV, or 148% of their measured size. Differences between metals' self-diffusion were off by 0.50 eV, or 54% of their measured size. Most guests' measurements are of the triple product, which includes segregation, and were compared with the route's top over the guest in the perfect crystal. The median of three of our higher-energy boundaries stood for a polycrystal. Each was taken in its easiest direction, though a real polycrystal needs the harder ones too."}], "members": [{"member": "H", "r²SCAN": -0.06, "PBEsol": -0.07, "RPBE": -0.05}, {"member": "Li"}, {"member": "Be"}, {"member": "B", "r²SCAN": -0.52, "PBEsol": -0.55}, {"member": "C", "r²SCAN": -0.45, "PBEsol": -0.46, "RPBE": -0.38}, {"member": "N", "r²SCAN": -0.69, "PBEsol": -0.71, "RPBE": -0.63}, {"member": "O", "r²SCAN": -0.85, "RPBE": -0.77}, {"member": "F", "r²SCAN": -0.73, "PBEsol": -0.73, "RPBE": -0.7}, {"member": "Na", "r²SCAN": -0.48, "PBEsol": -0.48}, {"member": "Mg"}, {"member": "Al", "r²SCAN": -0.51, "PBEsol": -0.51, "RPBE": -0.46}, {"member": "Si", "r²SCAN": -0.84, "PBEsol": -0.84, "RPBE": -0.78}, {"member": "P", "r²SCAN": -1.13, "PBEsol": -1.14, "RPBE": -1.06}, {"member": "S", "r²SCAN": -1.07, "PBEsol": -1.11, "RPBE": -0.96}, {"member": "Cl", "r²SCAN": -0.69, "PBEsol": -0.72, "RPBE": -0.61}, {"member": "Ar", "r²SCAN": -0.96, "PBEsol": -0.91, "RPBE": -0.86}, {"member": "Ca", "r²SCAN": -0.7, "PBEsol": -0.71, "RPBE": -0.68}, {"member": "Sc", "PBEsol": -0.5, "RPBE": -0.46}, {"member": "Ti", "r²SCAN": -0.25, "PBEsol": -0.27, "RPBE": -0.25}, {"member": "V", "r²SCAN": -0.2, "PBEsol": -0.19, "RPBE": -0.16}, {"member": "Cr", "r²SCAN": -0.22, "RPBE": -0.27}, {"member": "Mn", "r²SCAN": -0.24, "RPBE": -0.25}, {"member": "Co", "r²SCAN": -0.43, "PBEsol": -0.44, "RPBE": -0.37}, {"member": "Ni", "r²SCAN": -0.48, "PBEsol": -0.5, "RPBE": -0.42}, {"member": "Cu"}, {"member": "Zn"}, {"member": "Ga", "PBEsol": -0.6, "RPBE": -0.52}, {"member": "Ge", "r²SCAN": -0.71, "PBEsol": -0.72, "RPBE": -0.64}, {"member": "As", "r²SCAN": -0.83, "PBEsol": -0.84, "RPBE": -0.76}, {"member": "Se", "r²SCAN": -0.86, "PBEsol": -0.86, "RPBE": -0.77}, {"member": "Br", "r²SCAN": -0.67, "PBEsol": -0.67}, {"member": "Y", "r²SCAN": -0.77, "PBEsol": -0.79, "RPBE": -0.73}, {"member": "Zr", "PBEsol": -0.61, "RPBE": -0.55}, {"member": "Nb", "r²SCAN": -0.4, "PBEsol": -0.43, "RPBE": -0.37}, {"member": "Mo", "r²SCAN": -0.23, "PBEsol": -0.25, "RPBE": -0.21}, {"member": "Rh", "r²SCAN": -0.03, "PBEsol": -0.03, "RPBE": -0.03}, {"member": "Pd", "r²SCAN": -0.14, "PBEsol": -0.12, "RPBE": -0.14}, {"member": "Ag"}, {"member": "In", "r²SCAN": -0.34, "PBEsol": -0.35, "RPBE": -0.34}, {"member": "Sn", "r²SCAN": -0.23, "PBEsol": -0.25, "RPBE": -0.23}, {"member": "Sb", "RPBE": -0.29}, {"member": "Te", "r²SCAN": -0.41, "PBEsol": -0.43, "RPBE": -0.39}, {"member": "Hf", "r²SCAN": -0.52, "RPBE": -0.5}, {"member": "Ta", "r²SCAN": -0.37, "PBEsol": -0.4, "RPBE": -0.35}, {"member": "W", "r²SCAN": -0.21, "PBEsol": -0.24, "RPBE": -0.19}, {"member": "Re", "r²SCAN": -0.07, "PBEsol": -0.09, "RPBE": -0.06}, {"member": "Os", "r²SCAN": -0.01, "PBEsol": -0.01, "RPBE": -0.01}, {"member": "Ir", "r²SCAN": 0.0, "PBEsol": -0.01, "RPBE": -0.01}, {"member": "Pt", "r²SCAN": -0.07, "PBEsol": -0.06, "RPBE": -0.06}, {"member": "Pb", "r²SCAN": -0.38, "PBEsol": -0.4, "RPBE": -0.37}]}, {"quantity": "activation energy in the easiest direction less the perfect crystal's, in eV", "methods_and_checks": [{"for": ["H", "Li", "Be", "B", "C", "N", "O", "F", "Na", "Mg", "Al", "Si", "P", "S", "Cl", "Ar", "Ca", "Sc", "Ti", "V", "Ni", "Cu", "Zn", "Ga", "Ge", "As", "Se", "Br", "Y", "Zr", "Nb", "Mo", "Ru's own atoms", "Rh", "Pd", "Ag", "In", "Sn", "Sb", "Te", "Hf", "Ta", "W", "Re", "Os", "Ir", "Pt", "Pb"], "about": "r²SCAN forms and saddles in the DFT code, from a learned potential's search, with the other methods as single points on those structures, scaled to their own lattices. They're at 0 K, with one defect in a small periodic cell. Each activation energy counts from the lowest state in its own cell, so a boundary that binds the mover can have a higher one than the crystal and still carry more. H, B, C, N and O were made to travel only as interstitials. This sort missed its lab check, of activation energies in metals. Differences between guests in one metal were off by 0.41 eV, or 148% of their measured size. Differences between metals' self-diffusion were off by 0.50 eV, or 54% of their measured size. Most guests' measurements are of the triple product, which includes segregation, and were compared with the route's top over the guest in the perfect crystal. The median of three of our higher-energy boundaries stood for a polycrystal. Each was taken in its easiest direction, though a real polycrystal needs the harder ones too."}, {"for": ["Cr", "Mn", "Co"], "about": "r²SCAN forms and saddles in the DFT code, from a learned potential's search, with the other methods as single points on those structures, scaled to their own lattices. They're at 0 K, with one defect in a small periodic cell. Each activation energy counts from the lowest state in its own cell, so a boundary that binds the mover can have a higher one than the crystal and still carry more. H, B, C, N and O were made to travel only as interstitials. This sort missed its lab check, of activation energies in metals. Differences between guests in one metal were off by 0.41 eV, or 148% of their measured size. Differences between metals' self-diffusion were off by 0.50 eV, or 54% of their measured size. Most guests' measurements are of the triple product, which includes segregation, and were compared with the route's top over the guest in the perfect crystal. The median of three of our higher-energy boundaries stood for a polycrystal. Each was taken in its easiest direction, though a real polycrystal needs the harder ones too."}], "members": [{"member": "H", "r²SCAN": -0.14, "PBEsol": -0.16, "RPBE": -0.14}, {"member": "Li", "PBEsol": -0.42, "RPBE": -0.78}, {"member": "Be", "r²SCAN": -0.14, "PBEsol": -0.15, "RPBE": -0.16}, {"member": "B"}, {"member": "C", "r²SCAN": -0.44, "PBEsol": -0.46, "RPBE": -0.42}, {"member": "N", "r²SCAN": -0.11, "PBEsol": -0.1, "RPBE": -0.07}, {"member": "O", "r²SCAN": -0.19, "PBEsol": -0.13, "RPBE": -0.15}, {"member": "F", "r²SCAN": -0.71, "PBEsol": -0.7, "RPBE": -0.68}, {"member": "Na", "PBEsol": -1.26, "RPBE": -1.08}, {"member": "Mg", "r²SCAN": -1.33, "PBEsol": -1.39, "RPBE": -1.21}, {"member": "Al", "r²SCAN": -0.89, "PBEsol": -0.97, "RPBE": -0.84}, {"member": "Si", "PBEsol": -0.55, "RPBE": -0.43}, {"member": "P", "PBEsol": -0.35}, {"member": "S", "r²SCAN": -0.8, "PBEsol": -0.82, "RPBE": -0.77}, {"member": "Cl", "r²SCAN": -1.48, "PBEsol": -1.47, "RPBE": -1.41}, {"member": "Ar", "r²SCAN": -0.64, "PBEsol": -0.74, "RPBE": -0.63}, {"member": "Ca", "r²SCAN": -0.93, "PBEsol": -0.99, "RPBE": -0.83}, {"member": "Sc", "r²SCAN": -1.19, "PBEsol": -1.24, "RPBE": -1.07}, {"member": "Ti", "PBEsol": -1.37, "RPBE": -1.23}, {"member": "V", "r²SCAN": -1.07, "PBEsol": -1.17}, {"member": "Cr", "r²SCAN": -1.03, "PBEsol": -0.86, "RPBE": -0.78}, {"member": "Mn", "r²SCAN": -1.11, "PBEsol": -0.91, "RPBE": -0.92}, {"member": "Co", "PBEsol": -0.92, "RPBE": -0.85}, {"member": "Ni", "PBEsol": -0.84, "RPBE": -0.8}, {"member": "Cu", "r²SCAN": -0.89, "PBEsol": -0.93, "RPBE": -0.85}, {"member": "Zn", "r²SCAN": -0.91, "PBEsol": -0.95}, {"member": "Ga", "r²SCAN": -0.87, "PBEsol": -0.91, "RPBE": -0.83}, {"member": "Ge", "r²SCAN": -0.7, "PBEsol": -0.73, "RPBE": -0.65}, {"member": "As", "r²SCAN": -0.44, "PBEsol": -0.49, "RPBE": -0.41}, {"member": "Se", "r²SCAN": -0.45, "PBEsol": -0.38, "RPBE": -0.42}, {"member": "Br", "r²SCAN": -0.89, "PBEsol": -0.95, "RPBE": -0.89}, {"member": "Y", "r²SCAN": -0.84, "PBEsol": -0.89, "RPBE": -0.76}, {"member": "Zr", "PBEsol": -1.09, "RPBE": -0.95}, {"member": "Nb", "r²SCAN": -1.2, "PBEsol": -1.26, "RPBE": -1.11}, {"member": "Mo", "r²SCAN": -1.37, "RPBE": -1.26}, {"member": "Ru's own atoms", "r²SCAN": -1.8, "PBEsol": -1.88, "RPBE": -1.66}, {"member": "Rh", "r²SCAN": -1.36, "PBEsol": -1.44, "RPBE": -1.27}, {"member": "Pd", "r²SCAN": -1.26, "RPBE": -1.16}, {"member": "Ag", "r²SCAN": -1.16, "PBEsol": -1.25, "RPBE": -1.06}, {"member": "In", "r²SCAN": -1.23, "PBEsol": -1.29, "RPBE": -1.14}, {"member": "Sn", "PBEsol": -1.38, "RPBE": -1.22}, {"member": "Sb", "r²SCAN": -1.24, "PBEsol": -1.29, "RPBE": -1.15}, {"member": "Te", "r²SCAN": -1.11, "PBEsol": -1.17, "RPBE": -1.03}, {"member": "Hf", "r²SCAN": -1.11, "PBEsol": -1.15, "RPBE": -1.01}, {"member": "Ta", "r²SCAN": -1.22, "PBEsol": -1.26, "RPBE": -1.12}, {"member": "W", "r²SCAN": -1.27, "PBEsol": -1.31, "RPBE": -1.15}, {"member": "Re", "r²SCAN": -1.34, "PBEsol": -1.36, "RPBE": -1.26}, {"member": "Os", "r²SCAN": -1.72, "PBEsol": -1.77, "RPBE": -1.6}, {"member": "Ir", "r²SCAN": -1.54, "PBEsol": -1.62}, {"member": "Pt", "r²SCAN": -1.27}, {"member": "Pb", "r²SCAN": -1.19, "PBEsol": -1.24, "RPBE": -1.09}]}, {"quantity": "activation energy of that mover's dilute flux in the easiest direction less the perfect crystal's, in eV (with the segregation energy counted)", "methods_and_checks": [{"for": ["H", "Li", "Be", "B", "C", "N", "O", "F", "Na", "Mg", "Al", "Si", "P", "S", "Cl", "Ar", "Ca", "Sc", "Ti", "V", "Ni", "Cu", "Zn", "Ga", "Ge", "As", "Se", "Br", "Y", "Zr", "Nb", "Mo", "Rh", "Pd", "Ag", "In", "Sn", "Sb", "Te", "Hf", "Ta", "W", "Re", "Os", "Ir", "Pt", "Pb"], "about": "r²SCAN forms and saddles in the DFT code, from a learned potential's search, with the other methods as single points on those structures, scaled to their own lattices. They're at 0 K, with one defect in a small periodic cell. Each activation energy counts from the lowest state in its own cell, so a boundary that binds the mover can have a higher one than the crystal and still carry more. H, B, C, N and O were made to travel only as interstitials. This sort missed its lab check, of activation energies in metals. Differences between guests in one metal were off by 0.41 eV, or 148% of their measured size. Differences between metals' self-diffusion were off by 0.50 eV, or 54% of their measured size. Most guests' measurements are of the triple product, which includes segregation, and were compared with the route's top over the guest in the perfect crystal. The median of three of our higher-energy boundaries stood for a polycrystal. Each was taken in its easiest direction, though a real polycrystal needs the harder ones too."}, {"for": ["Cr", "Mn", "Co"], "about": "r²SCAN forms and saddles in the DFT code, from a learned potential's search, with the other methods as single points on those structures, scaled to their own lattices. They're at 0 K, with one defect in a small periodic cell. Each activation energy counts from the lowest state in its own cell, so a boundary that binds the mover can have a higher one than the crystal and still carry more. H, B, C, N and O were made to travel only as interstitials. This sort missed its lab check, of activation energies in metals. Differences between guests in one metal were off by 0.41 eV, or 148% of their measured size. Differences between metals' self-diffusion were off by 0.50 eV, or 54% of their measured size. Most guests' measurements are of the triple product, which includes segregation, and were compared with the route's top over the guest in the perfect crystal. The median of three of our higher-energy boundaries stood for a polycrystal. Each was taken in its easiest direction, though a real polycrystal needs the harder ones too."}], "members": [{"member": "H", "r²SCAN": -0.2, "PBEsol": -0.23, "RPBE": -0.2}, {"member": "Li"}, {"member": "Be"}, {"member": "B", "r²SCAN": -1.14, "PBEsol": -1.17, "RPBE": -1.06}, {"member": "C", "r²SCAN": -0.89, "PBEsol": -0.92}, {"member": "N", "r²SCAN": -0.8, "RPBE": -0.7}, {"member": "O", "r²SCAN": -1.03, "PBEsol": -1.01, "RPBE": -0.93}, {"member": "F", "r²SCAN": -1.44, "PBEsol": -1.42, "RPBE": -1.38}, {"member": "Na", "r²SCAN": -1.66, "PBEsol": -1.74, "RPBE": -1.55}, {"member": "Mg", "r²SCAN": -1.63, "PBEsol": -1.71}, {"member": "Al", "r²SCAN": -1.4, "PBEsol": -1.48}, {"member": "Si", "r²SCAN": -1.31, "PBEsol": -1.39, "RPBE": -1.21}, {"member": "P", "PBEsol": -1.48, "RPBE": -1.38}, {"member": "S", "r²SCAN": -1.86, "PBEsol": -1.93, "RPBE": -1.72}, {"member": "Cl", "r²SCAN": -2.17, "PBEsol": -2.19, "RPBE": -2.02}, {"member": "Ar", "r²SCAN": -1.6, "PBEsol": -1.65}, {"member": "Ca", "r²SCAN": -1.63, "PBEsol": -1.71}, {"member": "Sc", "r²SCAN": -1.66, "PBEsol": -1.73, "RPBE": -1.53}, {"member": "Ti", "r²SCAN": -1.57, "PBEsol": -1.64, "RPBE": -1.48}, {"member": "V", "r²SCAN": -1.27, "PBEsol": -1.36, "RPBE": -1.21}, {"member": "Cr", "r²SCAN": -1.25, "PBEsol": -1.16}, {"member": "Mn", "PBEsol": -1.23, "RPBE": -1.17}, {"member": "Co", "PBEsol": -1.36, "RPBE": -1.22}, {"member": "Ni", "r²SCAN": -1.29, "PBEsol": -1.34, "RPBE": -1.22}, {"member": "Cu"}, {"member": "Zn"}, {"member": "Ga"}, {"member": "Ge", "r²SCAN": -1.41, "PBEsol": -1.45, "RPBE": -1.29}, {"member": "As", "r²SCAN": -1.28, "PBEsol": -1.33, "RPBE": -1.17}, {"member": "Se", "r²SCAN": -1.31, "PBEsol": -1.24, "RPBE": -1.19}, {"member": "Br", "r²SCAN": -1.56, "PBEsol": -1.62}, {"member": "Y", "r²SCAN": -1.61, "PBEsol": -1.68}, {"member": "Zr", "r²SCAN": -1.63, "PBEsol": -1.7}, {"member": "Nb", "r²SCAN": -1.61, "PBEsol": -1.68}, {"member": "Mo", "r²SCAN": -1.59, "PBEsol": -1.68, "RPBE": -1.47}, {"member": "Rh", "r²SCAN": -1.39, "PBEsol": -1.47}, {"member": "Pd", "r²SCAN": -1.4, "PBEsol": -1.47}, {"member": "Ag", "r²SCAN": -1.47, "PBEsol": -1.54, "RPBE": -1.37}, {"member": "In", "r²SCAN": -1.58, "PBEsol": -1.65, "RPBE": -1.47}, {"member": "Sn", "r²SCAN": -1.55, "PBEsol": -1.63, "RPBE": -1.45}, {"member": "Sb", "r²SCAN": -1.55, "PBEsol": -1.62, "RPBE": -1.44}, {"member": "Te", "r²SCAN": -1.52, "PBEsol": -1.59, "RPBE": -1.42}, {"member": "Hf", "r²SCAN": -1.63, "PBEsol": -1.71}, {"member": "Ta", "r²SCAN": -1.58, "PBEsol": -1.66, "RPBE": -1.47}, {"member": "W", "r²SCAN": -1.48, "PBEsol": -1.55, "RPBE": -1.34}, {"member": "Re", "r²SCAN": -1.41}, {"member": "Os", "r²SCAN": -1.73, "PBEsol": -1.78, "RPBE": -1.61}, {"member": "Ir", "r²SCAN": -1.54, "PBEsol": -1.63, "RPBE": -1.44}, {"member": "Pt", "r²SCAN": -1.33, "PBEsol": -1.41, "RPBE": -1.24}, {"member": "Pb", "r²SCAN": -1.57, "PBEsol": -1.63}]}]}